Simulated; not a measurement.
{"film": "amorphous InGaZnO₄", "defect": "one H in an oxygen vacancy", "series": "Single H atoms in oxygen vacancies in amorphous InGaZnO₄, from site to site", "method": "Plane-wave PAW DFT in our DFT code, at the one k-point (¼, ¼, ¼) and at the film's own fixed lattice. r²SCAN found the structures, with the middle of a smooth cutoff at 330 eV in the searches and then at 540 eV. HSE06, DD-PBE0 and HISS are single points at those structures, at 510 eV. DD-PBE0 has 1/ε∞ = 0.276 of exact exchange, by the film's calculated ε∞, and HISS is a double range-separated hybrid. An even number of electrons was relaxed without spin, and then tested for a lower magnetic state in r²SCAN, but in the hybrids only at saddles with a narrow gap. \"HSE06, relaxed\" is no single point, but has each structure converged again in HSE06. At each charge DFT relaxed starting structures about the site, and for a full shell that stayed there a learned potential proposed more. The lowest form at the site was taken, which needn't be the lowest in the cell. Where hops were searched, it then settled, step by step, into any lower minimum that it reaches with its electrons kept, either over less than 0.2 eV or, if that minimum is no hop away, by a way no higher than its lowest hop. Values are for the settled form unless they say otherwise. Only forms with the H on metal were searched, and a hydroxyl beside trapped electrons may lie lower. Further electrons count as the defect's if a metal within 4.2 Å of the H has a good share of them, so their trap may be a new bond beside it. Some starts at −1 moved metals or an O by 1 to 3 Å to make room for one, and how fast such a form arises is unknown. The learned potential followed up only the first round of those starts, and only where that gave a new or lower form. A hop moves an O or H by over 1.5 Å to another site, or changes what an H is bonded to. It keeps any trapped electrons at every minimum and saddle on its way, and in r²SCAN has a barrier back of at least 0.15 eV. Its barrier is r²SCAN's highest saddle over the start, with no zero-point energy or correction for images. Where it has several, those within 0.1 eV of that one were tested too, and some lower ones, as where its prefactor is large. Its rate adds the waiting time over any of them that lengthens the wait by a quarter or more in some method. An untested one may still be the slowest. A rate is along that one way, and counts no time in any minimum but the start. A hop's end may fall further. A single hop may be undone, so these aren't the activation energies of diffusion. Climbing-image nudged elastic bands (NEBs) ran towards the likeliest neighbouring minima. A saddle was sought at each hump, and any that converged was relaxed down both sides, until saddles, or NEBs with no hump, joined the two ends, or a few rounds had run. The lowest hops found are given, with each sort of end in turn. Rates are from harmonic transition-state theory with quantum modes and no thermal expansion, times Skodje and Truhlar's tunnelling factor for a parabolic barrier. A prefactor is one saddle's rate divided by exp(−barrier/kT), so it includes the zero-point energy, which the barrier leaves out. Every method's rate has r²SCAN's prefactor, in which any other mode within 15 cm⁻¹ of zero counts as 15. The modes are the whole cell's, at the lower cutoff. Structures and charges are r²SCAN's. In, Ga and Zn count as bonded to O within 2.65, 2.35 and 2.5 Å, and to H within 2.45, 2.2 and 2.25. A bond to O is broken or made if it passes that by 0.15 Å on both sides. Coordinates are in Å from the O, the vacant site, the H or the middle of two H.", "film's_making": "The film is modelled by 8 cubic, periodic and stoichiometric cells of 168 atoms, with no surface and no hydrogen of their own. A learned potential cooled each from a melt, at 10 K/ps from 1,900 to 700 K, at no pressure. r²SCAN relaxed the cells to zero pressure, though a cube keeps a shear stress of about 1 GPa, and aged them: it put a vacancy (neutral, and +2) or a proton at each O, or a hydride beside each metal atom, relaxed, undid that and relaxed again, and kept any form that was over 0.04 eV lower with no O–O or metal–metal bond. A wider search can still find lower ones. A sputtered or ALD film isn't made so, and its structure may differ.", "known_errors": "At 34 sites r²SCAN's search was repeated with twice the effort and another seed. Of their 50 lowest barriers, 37 stayed within 0.05 eV. The rest moved by a median of 24%, and three several-fold, mostly as the defect began in another form. At the full cutoff and with opposite finite differences, 12 hops' r²SCAN prefactors moved by 0.08 of a decade (root mean square; 20%), but the harmonic approximation itself wasn't tested. Converged again in cells eight times as large, in r²SCAN at the lower cutoff, 61 barriers moved by 0.10 eV (root mean square; 12% of their mean), and most where the defect rearranges the film widely. Nine more had saddles whose filled level lay over r²SCAN's conduction edge or within 0.3 eV of it, and at least four of those ionised. Even with their electrons kept at the defect, the nine fell by 25% on average (17% in HSE06 at those structures), and two by over 75%. At the same structures, 31 r²SCAN barriers differed in VASP by 0.05 eV (root mean square; 6%). Against the RPA at the same structures, 36 barriers of defects with H were on average 12% lower in r²SCAN, and 7 to 8% in HSE06 and DD-PBE0, while HISS's scattered by 12%. For 24 of bare vacancies, the root mean square difference was 5% in HSE06 and DD-PBE0, 10% in r²SCAN and 14% in HISS.", "lab_check": "We found no measured barrier or rate that is known to be this defect's, so these values are unchecked. Models of films' anneals and transistors' drift that were built on like calculations have missed their tests against measurements.", "cell": {"atoms": "In24 Ga24 Zn24 O96", "side_Å": 12.92, "film's_density_g/cm³": 5.84}, "site": "cell 8, site 114 (Ga2Zn), an O that was chosen at random, apart from its cell's others", "charges": [{"charge": "+1", "start": {"vacant_O_site_in_the_perfect_film": {"its_metals_(and_how_many_O_each_has)": "Ga at 1.83 Å (4 O), Ga at 1.85 Å (4 O), Zn at 1.96 Å (4 O)", "Bader_charge_e": -1.29, "electron's_potential_energy_over_the_mean_at_O_eV": -0.32}, "hydrogen_is": "H on metal", "hydrogen": [{"nearest_O_Å": 2.747, "its_metals": "Ga at 1.65 Å (3 O), Zn at 1.73 Å (3 O)", "Bader_charge_e": -0.42}]}, "search": "49 relaxations at neighbouring places, 55 NEBs and 75 saddles", "ionising": "It can give electrons to the conduction band, as it becomes a hydroxyl. In r²SCAN the lowest such way found has its top 2.96 eV over the start. That is only an upper bound, and has no rate, since the band lies well over its true edge at this k-point.", "hops": [{"hop": "from H on metal to a hydroxyl", "saddles_on_the_way": 1, "H_moves_Å": [1.98], "film's_change": {"furthest_move": "Ga by 1.21 Å", "move_over_0.5_Å": "1 Ga, 1 Zn and 1 O", "bonds_broken": "1 Ga–O and 1 Zn–O", "bonds_made": "1 In–O, 1 Ga–O and 1 Zn–O"}, "saddle": {"its_unstable_mode_moves_most": "H", "hydrogen": [{"nearest_O_Å": 1.569, "its_metals": "Ga at 1.76 Å (3 O), Zn at 2.13 Å (3 O)", "Bader_charge_e": -0.05}], "atoms_within_3.5_Å_of_the_moving_H_xyz": "H 0.00 0.00 0.00; O 1.41 -0.67 -0.13; Ga -0.32 1.36 1.06; Zn -1.83 0.43 -0.99; Ga 2.70 0.17 -1.10; O 0.25 2.94 0.19; O 0.97 1.47 2.40; In 1.67 -2.62 0.67; O 1.80 1.07 -2.42; O -0.57 -3.02 1.07; O -1.46 1.86 -2.28; In 0.56 2.71 -1.98; O -1.75 1.98 2.19; O -0.87 -1.86 -2.83", "imaginary_wavenumber_cm⁻¹": 1126}, "end": {"hydrogen_is": "a hydroxyl", "hydrogen": [{"nearest_O_Å": 0.971, "next_O_Å": 2.69, "between_those_O_Å": 2.85, "nearest_O's_metals": "Ga at 1.86 Å (4 O), In at 2.19 Å (6 O)", "Bader_charge_e": 0.58}], "trapped_electrons": {"of_the_highest_filled_level": "Ga with 3 O has 24% (and gains 0.80 e), Zn with 3 O has 19% (and gains 0.38 e)", "closest_of_those_metals": "Ga–Zn at 2.48 Å, against 3.21 in the perfect film"}}, "end_over_the_start_eV": {"r²SCAN": -0.03, "HSE06": -0.07, "DD-PBE0": -0.06, "HISS": 0.07, "HSE06, relaxed": -0.08}, "barrier_eV": {"r²SCAN": 1.28, "HSE06": 1.35, "DD-PBE0": 1.39, "HISS": 1.63, "HSE06, relaxed": 1.34}, "barrier's_range_across_methods": {"eV": 0.35, "percent_of_their_mean": 25}, "zero-point_change_eV": -0.11, "rates": {"100 °C": {"prefactor_THz": 600.0, "log10_of_the_rate_per_second": {"r²SCAN": -2.5, "HSE06": -3.5, "DD-PBE0": -4.0, "HISS": -7.2, "HSE06, relaxed": -3.3}, "range_in_decades": 4.8, "H's_rate_over_D's": 3.4}, "250 °C": {"prefactor_THz": 190.0, "log10_of_the_rate_per_second": {"r²SCAN": 2.0, "HSE06": 1.3, "DD-PBE0": 0.9, "HISS": -1.4, "HSE06, relaxed": 1.4}, "range_in_decades": 3.4, "H's_rate_over_D's": 2.2}, "400 °C": {"prefactor_THz": 120.0, "log10_of_the_rate_per_second": {"r²SCAN": 4.5, "HSE06": 4.0, "DD-PBE0": 3.7, "HISS": 1.9, "HSE06, relaxed": 4.0}, "range_in_decades": 2.6, "H's_rate_over_D's": 1.8}}}, {"hop": "from H on metal to a hydroxyl", "saddles_on_the_way": 1, "H_moves_Å": [3.1], "film's_change": {"furthest_move": "O by 0.35 Å"}, "saddle": {"its_unstable_mode_moves_most": "H", "hydrogen": [{"nearest_O_Å": 1.513, "its_metals": "Ga at 1.91 Å (3 O), Zn at 1.91 Å (3 O)", "Bader_charge_e": 0.03}], "atoms_within_3.5_Å_of_the_moving_H_xyz": "H 0.00 0.00 0.00; O 1.19 0.39 -0.86; Ga 0.30 0.38 1.84; Zn -1.89 0.16 0.26; O 1.64 -0.92 1.48; O -1.63 1.64 -1.05; In 0.40 2.46 -0.70; O 0.40 2.22 1.41; Ga 2.67 -0.18 0.18; O -0.99 -2.13 -1.54; Zn 1.61 -0.31 -2.73", "imaginary_wavenumber_cm⁻¹": 1291}, "end": {"hydrogen_is": "a hydroxyl", "hydrogen": [{"nearest_O_Å": 0.974, "next_O_Å": 2.53, "between_those_O_Å": 2.76, "nearest_O's_metals": "Ga at 1.95 Å (4 O), Zn at 2.14 Å (4 O), In at 2.33 Å (6 O)", "Bader_charge_e": 0.59}], "trapped_electrons": {"of_the_highest_filled_level": "Ga with 3 O has 25% (and gains 0.73 e), Zn with 3 O has 22% (and gains 0.43 e)", "closest_of_those_metals": "Ga–Zn at 2.45 Å, against 3.21 in the perfect film"}}, "end_over_the_start_eV": {"r²SCAN": 0.28, "HSE06": 0.28, "DD-PBE0": 0.31, "HISS": 0.47, "HSE06, relaxed": 0.28}, "barrier_eV": {"r²SCAN": 1.88, "HSE06": 1.97, "DD-PBE0": 2.02, "HISS": 2.26, "HSE06, relaxed": 1.96}, "barrier's_range_across_methods": {"eV": 0.38, "percent_of_their_mean": 19}, "zero-point_change_eV": -0.09, "rates": {"100 °C": {"prefactor_THz": 410.0, "log10_of_the_rate_per_second": {"r²SCAN": -10.8, "HSE06": -12.0, "DD-PBE0": -12.7, "HISS": -15.9, "HSE06, relaxed": -11.9}, "range_in_decades": 5.1, "H's_rate_over_D's": 4.2}, "250 °C": {"prefactor_THz": 110.0, "log10_of_the_rate_per_second": {"r²SCAN": -4.1, "HSE06": -4.9, "DD-PBE0": -5.4, "HISS": -7.7, "HSE06, relaxed": -4.9}, "range_in_decades": 3.7, "H's_rate_over_D's": 2.3}, "400 °C": {"prefactor_THz": 70.0, "log10_of_the_rate_per_second": {"r²SCAN": -0.2, "HSE06": -0.9, "DD-PBE0": -1.3, "HISS": -3.1, "HSE06, relaxed": -0.8}, "range_in_decades": 2.9, "H's_rate_over_D's": 1.9}}}, {"hop": "H moves among the metals", "saddles_on_the_way": 5, "H_moves_Å": [2.86], "film's_change": {"furthest_move": "Ga by 1.32 Å", "move_over_0.5_Å": "3 Ga, 2 Zn and 1 O", "bonds_broken": "1 Ga–O and 2 Zn–O", "bonds_made": "2 Ga–O and 2 Zn–O"}, "saddle": {"its_unstable_mode_moves_most": "H", "hydrogen": [{"nearest_O_Å": 2.599, "its_metals": "Zn at 1.62 Å (4 O)", "Bader_charge_e": -0.46}], "atoms_within_3.5_Å_of_the_moving_H_xyz": "H 0.00 0.00 0.00; Zn 0.85 1.00 0.96; O -0.50 2.49 0.53; O 1.59 -1.04 1.81; Ga -1.84 1.95 -0.48; O -2.71 0.40 -0.20; Zn -2.29 -0.49 1.45; Ga 1.08 -2.52 0.76; O 2.65 1.53 0.40; O 1.11 -2.67 -1.12; O -1.33 0.14 2.98; O 0.91 1.68 2.92; Zn 0.71 -0.18 3.42", "imaginary_wavenumber_cm⁻¹": 66}, "end": {"hydrogen_is": "H on metal", "hydrogen": [{"nearest_O_Å": 2.475, "its_metals": "Ga at 1.72 Å (4 O), Zn at 1.74 Å (3 O)", "Bader_charge_e": -0.46}]}, "end_over_the_start_eV": {"r²SCAN": 2.32, "HSE06": 2.48, "DD-PBE0": 2.51, "HISS": 2.77, "HSE06, relaxed": 2.47}, "barrier_eV": {"r²SCAN": 2.52, "HSE06": 2.73, "DD-PBE0": 2.76, "HISS": 3.04, "HSE06, relaxed": 2.72}, "barrier's_range_across_methods": {"eV": 0.52, "percent_of_their_mean": 19}, "zero-point_change_eV": -0.08, "other_saddles_that_slow_it": [{"over_r²SCAN's_highest_eV": {"r²SCAN": -0.06, "HSE06": -0.1, "DD-PBE0": -0.09, "HISS": -0.08}, "imaginary_wavenumber_cm⁻¹": 158, "zero-point_change_eV": -0.09, "prefactor_THz": {"100 °C": 550.0, "250 °C": 370.0, "400 °C": 300.0}}], "rates": {"100 °C": {"prefactor_THz": 690.0, "log10_of_the_rate_per_second": {"r²SCAN": -19.3, "HSE06": -22.0, "DD-PBE0": -22.5, "HISS": -26.2, "HSE06, relaxed": -21.9}, "range_in_decades": 7.0, "H's_rate_over_D's": 1.3}, "250 °C": {"prefactor_THz": 510.0, "log10_of_the_rate_per_second": {"r²SCAN": -9.7, "HSE06": -11.7, "DD-PBE0": -12.0, "HISS": -14.6, "HSE06, relaxed": -11.6}, "range_in_decades": 4.9, "H's_rate_over_D's": 1.2}, "400 °C": {"prefactor_THz": 440.0, "log10_of_the_rate_per_second": {"r²SCAN": -4.4, "HSE06": -5.9, "DD-PBE0": -6.2, "HISS": -8.2, "HSE06, relaxed": -5.8}, "range_in_decades": 3.8, "H's_rate_over_D's": 1.2}}, "notes": ["Its rates, and H's over D's (in r²SCAN), count the other saddle given too, while the barrier and the prefactor beside them are those of r²SCAN's highest alone. A height over it is from single points at both saddles, as the search left them, with spin tested only at a narrow gap. Relaxed HSE06 takes HSE06's."]}], "notes": ["The search ended while the defect was still finding lower forms, so few of this one's hops were tried."]}], "note_on_the_runs": "A run of rough relaxations has up to four, with the time of all and the steps of the longest.", "run_times": ["rough r²SCAN relaxations of a search, in our DFT code, 9 runs (168 atoms): 318 to 590 s each on 8 vCPUs (AMD EPYC).", "rough r²SCAN bands, with their saddles and descents, in our DFT code, 55 runs (168 atoms): 160 to 2,397 s each on 8 vCPUs (AMD EPYC, AMD EPYC 9755, Intel Xeon).", "rough r²SCAN relaxations of a search, in our DFT code, 6 runs (168 atoms): 472 to 1,125 s each on 4 vCPUs (AMD EPYC, AMD EPYC 9755).", "r²SCAN saddle search and single point, in our DFT code, 4 runs (168 atoms): 219 to 457 s each on 8 vCPUs (AMD EPYC, Intel Xeon).", "single points in HSE06, DD-PBE0, HISS, with the search for lower states, in our DFT code, 4 runs (168 atoms): 42 to 60 s each on one H100.", "HSE06 saddle search and single point, in our DFT code, 2 runs (168 atoms): 32 to 50 s each on one H100.", "r²SCAN relaxation and single point, in our DFT code, 3 runs (168 atoms): 288 to 757 s each on 8 vCPUs (AMD EPYC, Intel Xeon).", "HSE06 relaxation and single point, in our DFT code, 2 runs (168 atoms): 33 s each on one H100.", "the whole cell's rough r²SCAN force constants, by finite differences, in our DFT code, 4 runs (168 atoms): 191 to 205 s each on one H100.", "single points in HSE06, DD-PBE0, HISS, with the search for lower states, in our DFT code, 2 runs (168 atoms): 38 to 54 s each on one H200.", "HSE06 saddle search and single point, in our DFT code (168 atoms): 33 s on one H200.", "HSE06 relaxation and single point, in our DFT code (168 atoms): 21 s on one H200.", "the whole cell's rough r²SCAN force constants, by finite differences, in our DFT code (168 atoms): 208 s on one H200.", "single points in r²SCAN, HSE06, DD-PBE0, HISS, with the search for lower states, in our DFT code, 2 runs (168 atoms): 51 to 54 s each on one H100."]}